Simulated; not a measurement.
{"series": "The clean faces of Ti5Si3 in P6_3/mcm (193)", "what_changes": "the face and its ending", "about": "These values are gathered from the members' own records, and the series may have further members that aren't given here. A pair of members is compared in the methods that have both. The methods disagree on it if two put it in opposite orders, each by more than any stated margin, and it's otherwise too close to tell if one is within that margin. Signs are counted likewise. A percentage is null where the mean size is within the margin. Agreement between methods doesn't show that they're right.", "quantities": [{"quantity": "the surface energy, in J/m²", "methods_and_checks": ["Plane-wave PAW DFT, with no Hubbard U or spin–orbit coupling. rev-vdW-DF2 made the structures, and the other functionals are single points on those. Each energy had a search for lower electronic states, and is extrapolated to no smearing. optB88-vdW is close kin to rev-vdW-DF2, so their agreement shows little, and RPBE has no dispersion, which leaves layered and molecular crystals strained or unbound. Each slab is at least 12 Å thick, with the same ending on both sides and its middle held, and was shaken and relaxed in the face's smallest cell, so no larger reconstruction was searched. optB88-vdW and RPBE have spin on a slab only where rev-vdW-DF2 found a moment. Only up to nine faces with the smallest cells were tried, and none whose two sides can't be alike. Surface energies are at the middle of the range of chemical potentials, whose limits are where the film lies beside its neighbours among the solids that were calculated, by each functional's static energies. The indices are those of a cell with sides of 7.444, 7.444 and 5.105 Å. These surface energies and work functions haven't been checked against measurements."], "members": [{"member": "(0001), ending 2, whose outer planes as cut, with their depths in Å, are Ti3Si3 0.0; Ti2 1.3; Ti3Si3 2.6; Ti2 3.8", "rev-vdW-DF2": 2.13, "r²SCAN+rVV10": 2.2, "optB88-vdW": 2.0, "RPBE": 1.73}, {"member": "(0001), ending 1, whose outer planes as cut, with their depths in Å, are Ti2 0.0; Ti3Si3 1.3; Ti2 2.6; Ti3Si3 3.8", "rev-vdW-DF2": 2.34, "r²SCAN+rVV10": 2.31, "optB88-vdW": 2.21, "RPBE": 1.93}, {"member": "(10-10), ending 3, whose outer planes as cut, with their depths in Å, are Si2 0.0; Ti2 0.4; Ti2 0.9; Ti2Si2 2.5", "rev-vdW-DF2": 2.36, "r²SCAN+rVV10": 2.51, "optB88-vdW": 2.21, "RPBE": 1.96}, {"member": "(10-10), ending 6, whose outer planes as cut, with their depths in Å, are Ti2Si2 0.0; Ti2 1.6; Ti2 2.2; Si2 2.5", "rev-vdW-DF2": 2.39, "r²SCAN+rVV10": 2.53, "optB88-vdW": 2.29, "RPBE": 2.0}, {"member": "(10-11), ending 4, whose outer planes as cut, with their depths in Å, are Ti2 0.0; Si 0.6; Ti 0.7; TiSi 1.0", "rev-vdW-DF2": 2.41, "r²SCAN+rVV10": 2.46, "optB88-vdW": 2.29, "RPBE": 2.01}, {"member": "(10-11), ending 3, whose outer planes as cut, with their depths in Å, are Ti 0.0; Si 0.1; Ti2 0.7; Si 1.2", "rev-vdW-DF2": 2.46, "r²SCAN+rVV10": 2.57, "optB88-vdW": 2.34, "RPBE": 2.07}, {"member": "(10-11), ending 1, whose outer planes as cut, with their depths in Å, are Si 0.0; Ti 0.1; TiSi 0.4; Ti 0.8", "rev-vdW-DF2": 2.49, "r²SCAN+rVV10": 2.61, "optB88-vdW": 2.37, "RPBE": 2.1}, {"member": "(10-11), ending 2, whose outer planes as cut, with their depths in Å, are TiSi 0.0; Ti 0.3; Si 0.4; Ti2 1.0", "rev-vdW-DF2": 2.52, "r²SCAN+rVV10": 2.63, "optB88-vdW": 2.4, "RPBE": 2.13}, {"member": "(10-10), ending 7, whose outer planes as cut, with their depths in Å, are Ti2 0.0; Ti2 0.5; Si2 0.9; Si2 2.3", "rev-vdW-DF2": 2.61, "r²SCAN+rVV10": 2.67, "optB88-vdW": 2.49, "RPBE": 2.26}, {"member": "(10-10), ending 5, whose outer planes as cut, with their depths in Å, are Ti2 0.0; Ti2Si2 1.6; Ti2 3.2; Ti2 3.8", "rev-vdW-DF2": 2.84, "r²SCAN+rVV10": 2.97, "optB88-vdW": 2.72, "RPBE": 2.52}, {"member": "(10-10), ending 1, whose outer planes as cut, with their depths in Å, are Ti2 0.0; Si2 0.4; Si2 1.8; Ti2 2.1", "rev-vdW-DF2": 3.06, "r²SCAN+rVV10": 3.27, "optB88-vdW": 2.91, "RPBE": 2.71}, {"member": "(10-10), ending 4, whose outer planes as cut, with their depths in Å, are Ti2 0.0; Ti2 0.5; Ti2Si2 2.2; Ti2 3.8", "rev-vdW-DF2": 3.22, "r²SCAN+rVV10": 3.32, "optB88-vdW": 3.1, "RPBE": 2.81}, {"member": "(10-10), ending 2, whose outer planes as cut, with their depths in Å, are Si2 0.0; Si2 1.4; Ti2 1.8; Ti2 2.3", "rev-vdW-DF2": 3.67, "r²SCAN+rVV10": 3.98, "optB88-vdW": 3.5, "RPBE": 3.34}], "agreement": {"margin": 0.03, "all methods": {"on_each_member's_sign": {"agree": 13, "disagree": 0}, "on_each_pair's_order": {"agree": 72, "disagree": 1, "too_close_to_tell": 5}}, "r²SCAN+rVV10 against rev-vdW-DF2": {"on_each_member's_sign": {"agree": 13, "disagree": 0}, "on_each_pair's_order": {"agree": 72, "disagree": 1, "too_close_to_tell": 5}, "mean_difference": 0.118, "mean_absolute_difference_as_percent_of_the_mean_size": 4.6, "mean_absolute_difference_in_changes_between_members_as_percent_of_their_mean_size": 19.1}, "optB88-vdW against rev-vdW-DF2": {"on_each_member's_sign": {"agree": 13, "disagree": 0}, "on_each_pair's_order": {"agree": 73, "disagree": 0, "too_close_to_tell": 5}, "mean_difference": -0.128, "mean_absolute_difference_as_percent_of_the_mean_size": 4.8, "mean_absolute_difference_in_changes_between_members_as_percent_of_their_mean_size": 4.1}, "RPBE against rev-vdW-DF2": {"on_each_member's_sign": {"agree": 13, "disagree": 0}, "on_each_pair's_order": {"agree": 73, "disagree": 0, "too_close_to_tell": 5}, "mean_difference": -0.379, "mean_absolute_difference_as_percent_of_the_mean_size": 14.3, "mean_absolute_difference_in_changes_between_members_as_percent_of_their_mean_size": 7.2}}}]}